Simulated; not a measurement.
{"material": "Ruddlesden–Popper Ca₂HfO₄, stress-free", "wanted": "its energy against competing phases", "series": ["Ruddlesden–Popper A₂HfO₄, stress-free: A changes", "Ruddlesden–Popper Ca₂MO₄, stress-free: M changes", "Ruddlesden–Popper Caₙ₊₁HfₙO₃ₙ₊₁, stress-free: n changes"], "method": "Plane-wave PAW DFT in VASP 6.6.1 (a patched build, r10), at 0 K and without spin, in a neutral periodic cell, Ca₈Hf₄O₁₆. It has a cutoff of 600 eV, mostly the GW potentials, a correction for Pulay stress, and 8 k-points, moved a quarter of a step off Γ. The learned potential PET-MAD searched for distortions from 34 shaken starts, and PBEsol relaxed its lowest minimum. Each functional relaxed the atoms and the lattice itself, and went on downhill wherever a vibration at Γ was unstable, alone or with a strain, whose stiffness was taken from the learned potential. So only distortions with this cell's period were tried. Each other phase has its own search and relaxations, in a cell and on a k-mesh of its own. HSE06's energies are for the r²SCAN+rVV10 structures, as PBEsol's on a fine k-mesh plus the hybrid's change from it on a coarse one.", "definitions": "A formula unit is that of the undoped host, Ca₂HfO₄, with its share of any added or missing atoms. Energies have no zero-point or thermal part, and no surfaces. A cell's framework is the bonds of the cations on Hf's sites, up to 1.3 times each one's mean length. The cell counts as its phase while it keeps most of the ideal framework's bonds, gains few others, and keeps roughly its shape, so it may be tilted, distorted, or rebuilt around a dopant. Coordinations are Hoppe's effective ones. Other compounds of these elements, which weren't tried, may lie lower.", "known_errors": ["These energies have no check against measurements for such oxides.", "In four cases, finer k-meshes moved these energies by up to 1.5 meV per formula unit (6% of that difference), and HSE06's by up to 4 meV (1% of that one).", "The learned potential slightly favours polar forms. Of the first 135 cells that were searched again from another seed, two ended lower, by 1 and 4 meV per formula unit. "], "a_formula_unit_could_split_into": {"perovskite CaHfO₃": 1.0, "rock-salt CaO": 1.0}, "its energy over the compounds into which it could split, in meV per formula unit": {"r²SCAN+rVV10": 310.8, "PBEsol": 225.0, "LDA": 291.9, "HSE06": 197.2, "methods_agree_on_the_sign": "yes"}, "each_phase_in_r²SCAN+rVV10": {"Ruddlesden–Popper": {"space_group": "Pbca", "a_b_c_A": [4.019, 4.019, 11.803], "volume_per_formula_unit_A3": 95.29, "mean_bond_A_and_coordination": {"Ca": [2.355, 5.2], "Hf": [2.085, 6.0]}, "framework's_bonds": {"ideal": 24, "lost": 0, "new": 0}, "largest_shift_from_an_ideal_site_A": 0.61, "HSE06_gap_eV": 6.1}, "perovskite CaHfO₃": {"space_group": "Pnma", "a_b_c_A": [3.98, 3.98, 3.971], "volume_per_formula_unit_A3": 62.87, "mean_bond_A_and_coordination": {"Ca": [2.443, 6.4], "Hf": [2.079, 6.0]}, "framework's_bonds": {"ideal": 24, "lost": 0, "new": 0}, "largest_shift_from_an_ideal_site_A": 0.62, "HSE06_gap_eV": 6.17}, "rock-salt CaO": {"space_group": "Fm-3m", "a_b_c_A": [4.777, 4.777, 4.777], "volume_per_formula_unit_A3": 27.25, "mean_bond_A_and_coordination": {"Ca": [2.388, 6.0]}, "framework's_bonds": {"ideal": 48, "lost": 0, "new": 0}, "largest_shift_from_an_ideal_site_A": 0.0, "HSE06_gap_eV": 5.34}}, "run_times": ["a search with the learned potential PET-MAD, 3 runs (16 to 28 atoms): 34 to 146 s each on 16 vCPUs (AMD EPYC, Intel Xeon).", "PBEsol relaxation in VASP, 6 runs (16 to 28 atoms): 96 to 255 s each on 16 vCPUs (AMD EPYC, Intel Xeon).", "PBEsol forces on displaced atoms in VASP, 5 runs (16 to 28 atoms): 248 to 1,210 s each on 16 vCPUs (AMD EPYC, Intel Xeon).", "r²SCAN+rVV10 relaxation in VASP, 3 runs (16 to 28 atoms): 703 to 951 s each on 16 vCPUs (AMD EPYC).", "PBEsol permittivity and Born charges by perturbation theory in VASP, 4 runs (16 to 28 atoms): 519 to 1,220 s each on 16 vCPUs (AMD EPYC).", "r²SCAN+rVV10 forces on displaced atoms in VASP, 5 runs (16 to 28 atoms): 659 to 975 s each on 16 vCPUs (AMD EPYC).", "r²SCAN+rVV10 relaxation under constant forces in VASP (28 atoms): 935 s on 16 vCPUs (AMD EPYC).", "r²SCAN+rVV10 levels on a fine mesh in VASP (28 atoms): 473 s on 16 vCPUs (Intel Xeon).", "PBEsol relaxation under constant forces in VASP (28 atoms): 173 s on 16 vCPUs (Intel Xeon).", "PBEsol levels on a fine mesh in VASP, 4 runs (16 to 28 atoms): 185 to 259 s each on 16 vCPUs (AMD EPYC).", "LDA relaxation in VASP, 3 runs (16 to 28 atoms): 158 to 231 s each on 16 vCPUs (AMD EPYC).", "LDA forces on displaced atoms in VASP, 4 runs (16 to 28 atoms): 131 to 408 s each on 16 vCPUs (AMD EPYC, Intel Xeon).", "LDA permittivity and Born charges by perturbation theory in VASP (28 atoms): 994 s on 16 vCPUs (AMD EPYC).", "LDA relaxation under constant forces in VASP (28 atoms): 135 s on 16 vCPUs (AMD EPYC).", "LDA levels on a fine mesh in VASP (28 atoms): 143 s on 16 vCPUs (Intel Xeon).", "HSE06 single point in VASP, 3 runs (16 to 28 atoms): 238 to 908 s each on 32 vCPUs (AMD EPYC, Intel Xeon).", "dielectric-dependent hybrid single point in VASP (28 atoms): 1,135 s on 32 vCPUs (AMD EPYC)."]}